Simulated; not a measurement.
{"formula": "Y4Au9Al13", "space_group": "P-6m2", "property": "Bader charges", "method": {"name": "r²SCAN, with Bader's analysis of the density", "program": "our DFT code", "known_error": "In our tests on over 100 crystals, our DFT code's and VASP's mean charges of an element differed by 0.01 e in the median, and by about 0.3 e at most, in perchlorates, where our DFT code's match a calculation with all the electrons."}, "notes": ["Sites are numbered by element in the order of the structure's list, and are given only where an element's atoms differ by 0.05 e or more.", "A Bader charge is not an oxidation state: in a salt it's usually smaller, and in an alloy it also counts how the atoms share the space.", "Our own script averages the atoms' charges, and gives any maximum of the density on a bond between two like atoms of a non-metal or metalloid to those atoms.", "Electrons between the atoms, as in an electride, count as an atom's unless the density has a maximum there.", "The values leave out spin–orbit coupling."], "values": {"mean_charges_e": {"Y": 1.76, "Au": -3.2, "Al": 1.68}, "charges_of_unlike_sites_e": {"Au1": -3.39, "Au2": -2.62, "Au3": -3.6, "Al1": 1.34, "Al2": 1.73, "Al3": 1.66, "Al4": 1.71}, "mean_basin_volumes_Å3": {"Y": 16.3, "Au": 34.3, "Al": 8.5}}, "structure": {"cell": {"a": 11.652, "c": 4.122}, "sites": [["Y", "1a", 0, 0, 0], ["Y", "3k", 0.4616, 0.5384, 0.5], ["Au", "3j", 0.2113, 0.7887, 0], ["Au", "3j", 0.5788, 0.4212, 0], ["Au", "3k", 0.88, 0.12, 0.5], ["Al", "1c", "1/3", "2/3", 0], ["Al", "3k", 0.1347, 0.8653, 0.5], ["Al", "3k", 0.7514, 0.2486, 0.5], ["Al", "6l", 0.322, 0.0398, 0]], "relaxed_in": "r²SCAN", "starting_structure": "a guess, made by putting other elements into another crystal's structure, and relaxing or resizing it with learned potentials"}, "ground_state": {"method": "r²SCAN", "program": "our DFT code", "energy_above_hull_meV_per_atom": 0, "magnetic_order": "none"}, "run_times": {"this_property": ["Our DFT code, r²SCAN single point with Bader charges (26 atoms, 300 k-points): 26 s on 16 vCPUs (AMD EPYC)."]}}